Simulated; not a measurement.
{"material": "amorphous Ge₃₂Si₂₀Sb₅Te₃₁S₁₂", "family": "chalcogenide glasses", "design": {"Ge": 32, "As": 0, "Sb": 5, "Si": 20, "Ga": 0, "chalcogens": {"Te": 72, "S": 28}}, "nominal_atomic_percent": {"Ge": 32, "Si": 20, "Sb": 5, "Te": 30.96, "S": 12.04}, "method": "One small cell of this glass, which a learned potential quenched from the melt. r²SCAN-D3 in the DFT code relaxed the atoms without spin, in a cell whose volume the potential had set, and HSE06 was run on the result. A gap lies between a cell's highest filled and lowest empty levels at Γ. The gap without tail states leaves about four orbitals per hundred atoms out of each band. The formation energy is from the elements' crystals, with no correction. The quench is many orders of magnitude faster than any real melt's, and the glass has no hydrogen or pores, so a deposited film may be denser or lighter. This composition may crystallise or unmix when it is really melted. In tests r²SCAN-D3 lowered the potential's resting cells by 20 to 75 meV/atom, so the potential's structures are approximate.", "check_against_measurements": "None of these values has been checked against measurements.", "atoms_in_the_cell": {"Ge": 25, "S": 9, "Sb": 4, "Si": 16, "Te": 25}, "shows_crystalline_order": false, "formation_energy_ev_per_atom": -0.002, "r2scan_gap_ev": 0.573, "r2scan_gap_without_tail_states_ev": 1.187, "hse06_gap_ev": 0.849, "hse06_gap_without_tail_states_ev": 1.533, "relaxation": {"converged": true, "steps": 15, "energy_change_ev": -2.517, "largest_force_left_ev_per_angstrom": 0.032}, "structure_from_the_learned_potential": {"cubic_cell_side_angstrom": 13.283, "positions_angstrom": {"Ge": [[9.178, 10.368, 6.987], [8.711, 4.242, 3.713], [0.778, 10.581, 9.604], [2.07, 3.365, 6.255], [9.209, 6.25, 7.114], [7.032, 0.781, 1.636], [5.78, 4.318, 1.526], [4.532, 0.775, 1.569], [4.25, 2.415, 6.816], [1.526, 12.976, 12.132], [7.92, 3.069, 1.599], [11.79, 8.965, 1.312], [0.596, 12.844, 5.511], [0.722, 3.024, 10.601], [4.4, 11.428, 4.104], [6.089, 7.878, 0.997], [9.629, 2.959, 13.039], [0.423, 1.669, 6.795], [7.357, 6.421, 8.828], [1.443, 11.195, 1.85], [3.699, 6.197, 4.735], [10.614, 3.924, 9.214], [4.472, 2.765, 3.085], [6.429, 12.752, 4.8], [11.097, 7.76, 4.686]], "S": [[5.025, 9.229, 4.154], [11.7, 2.385, 10.902], [10.579, 7.286, 8.646], [3.458, 4.585, 9.544], [5.673, 5.889, 7.418], [10.198, 0.555, 3.673], [8.789, 10.908, 2.323], [9.422, 9.648, 12.648], [3.742, 7.757, 1.215]], "Sb": [[3.941, 12.024, 11.588], [1.532, 2.197, 13.086], [10.936, 5.009, 5.297], [4.042, 11.419, 1.262]], "Si": [[8.315, 12.802, 3.192], [3.392, 8.142, 3.247], [11.59, 0.807, 2.022], [9.57, 9.117, 9.021], [12.755, 9.922, 11.492], [0.051, 11.44, 13.205], [9.362, 11.548, 0.354], [2.024, 5.05, 7.978], [10.497, 10.244, 10.847], [7.427, 5.136, 10.859], [0.33, 12.891, 10.1], [11.397, 12.728, 0.127], [11.621, 0.231, 11.165], [1.331, 1.323, 8.965], [5.162, 4.036, 8.322], [5.643, 1.782, 4.978]], "Te": [[2.642, 11.35, 6.09], [9.733, 12.507, 9.862], [8.475, 8.347, 5.416], [7.588, 13.026, 12.594], [12.892, 9.635, 7.445], [7.755, 2.865, 5.773], [10.519, 6.853, 2.267], [9.561, 5.482, 12.136], [2.188, 4.14, 3.69], [7.016, 2.919, 9.729], [5.534, 5.878, 12.416], [3.733, 0.61, 8.665], [4.298, 2.045, 12.547], [11.188, 2.382, 6.962], [6.648, 6.137, 3.27], [7.215, 12.11, 7.202], [12.991, 7.689, 12.545], [0.965, 9.064, 3.333], [11.735, 3.242, 1.411], [2.124, 7.198, 6.691], [11.494, 11.53, 5.996], [0.707, 0.312, 2.96], [3.17, 9.694, 10.198], [7.097, 8.887, 9.576], [13.198, 5.235, 9.377]]}}, "structure_relaxed_by_dft": {"cubic_cell_side_angstrom": 13.283, "positions_angstrom": {"Ge": [[8.978, 10.332, 7.127], [8.617, 4.266, 3.57], [0.554, 10.499, 9.46], [2.152, 3.283, 6.216], [9.253, 6.112, 7.729], [7.044, 0.803, 1.685], [5.887, 4.21, 1.522], [4.566, 0.742, 1.521], [4.327, 2.392, 6.879], [1.535, 12.85, 12.008], [8.044, 3.035, 1.478], [12.374, 8.95, 1.316], [0.602, 12.553, 5.462], [0.703, 2.834, 10.439], [4.378, 11.6, 3.936], [6.065, 7.947, 1.024], [9.642, 2.753, 12.853], [0.494, 1.565, 6.524], [7.252, 6.47, 9.163], [1.572, 11.252, 1.727], [3.842, 6.305, 4.964], [10.701, 3.908, 8.67], [4.513, 2.705, 3.075], [6.489, 12.733, 4.842], [11.069, 7.7, 4.984]], "S": [[5.066, 9.385, 4.224], [11.727, 2.37, 10.769], [10.487, 7.452, 9.117], [3.206, 4.491, 9.537], [5.578, 6.003, 7.726], [10.201, 0.774, 3.586], [8.929, 10.979, 2.452], [9.433, 9.641, 12.796], [3.739, 7.777, 1.341]], "Sb": [[3.942, 11.879, 11.413], [1.636, 2.107, 12.93], [11.136, 5.109, 4.11], [4.193, 11.38, 1.074]], "Si": [[8.361, 12.88, 3.25], [3.486, 8.197, 3.422], [11.676, 0.836, 1.977], [9.3, 9.182, 9.26], [12.709, 9.826, 11.439], [13.27, 11.352, 13.194], [9.359, 11.563, 0.419], [1.925, 5.054, 7.859], [10.408, 10.283, 10.961], [7.283, 5.093, 11.102], [0.281, 12.801, 10.0], [11.407, 12.737, 0.096], [11.631, 0.255, 11.109], [1.259, 1.198, 8.766], [5.052, 4.075, 8.425], [5.793, 1.829, 5.065]], "Te": [[3.048, 11.768, 6.208], [9.653, 12.511, 9.979], [8.518, 8.009, 5.82], [7.455, 12.878, 12.692], [12.844, 9.601, 7.17], [7.826, 3.168, 5.796], [10.466, 7.321, 2.364], [9.542, 5.344, 12.099], [2.341, 4.188, 3.746], [6.852, 2.939, 9.849], [5.312, 5.752, 12.675], [3.741, 0.817, 8.917], [4.446, 2.057, 12.526], [11.331, 2.539, 6.474], [6.63, 6.14, 3.224], [6.701, 11.652, 7.242], [13.095, 7.569, 12.462], [1.084, 9.298, 3.463], [11.812, 3.197, 1.159], [1.998, 7.265, 6.74], [11.185, 11.548, 6.15], [0.872, 0.36, 2.847], [3.059, 9.866, 9.652], [6.91, 8.885, 10.052], [13.152, 5.166, 9.385]]}}, "run_times": ["a learned potential's quench at 0.5 K/ps in LAMMPS, 4 melts to a run, 4 runs (400 atoms): 4,825 to 5,017 s each on 4 vCPUs (Intel Xeon).", "a learned potential's quench of 6 small cells in LAMMPS (81 atoms): 251 s on 4 vCPUs (AMD EPYC).", "r²SCAN-D3 relaxation, 6 runs (78 to 81 atoms): 132 to 422 s each on 16 vCPUs (AMD EPYC, Intel Xeon).", "r²SCAN-D3 single point, 6 runs (78 to 81 atoms): 6 to 15 s each on 16 vCPUs (AMD EPYC, Intel Xeon).", "HSE06 single point, 6 runs (78 to 81 atoms): 20 to 51 s each on 16 vCPUs (AMD EPYC, Intel Xeon)."]}